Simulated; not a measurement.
{"formula": "FeCo5Pt12", "space_group": "Cmmm", "property": "Bader charges", "method": {"name": "r²SCAN, with Bader's analysis of the density", "program": "our DFT code", "known_error": "In our tests on over 100 crystals, our DFT code's and VASP's mean charges of an element differed by 0.01 e in the median, and by about 0.3 e at most, in perchlorates, where our DFT code's match a calculation with all the electrons."}, "notes": ["A Bader charge is not an oxidation state: in a salt it's usually smaller, and in an alloy it also counts how the atoms share the space.", "Our own script averages the atoms' charges, and gives any maximum of the density on a bond between two like atoms of a non-metal or metalloid to those atoms.", "Electrons between the atoms, as in an electride, count as an atom's unless the density has a maximum there.", "The values leave out spin–orbit coupling.", "The remaining notes are on the crystal's structure and ground state.", "r²SCAN can give a metal moments that are too large, or that the real one lacks, and can choose the wrong order."], "structure": {"cell": {"a": 11.448, "b": 11.534, "c": 3.844}, "sites": [["Fe", "2a", 0, 0, 0], ["Co", "2c", 0.5, 0, 0.5], ["Co", "4i", 0, 0.3368, 0], ["Co", "4j", 0, 0.1678, 0.5], ["Pt", "4g", 0.3413, 0, 0], ["Pt", "4h", 0.1571, 0, 0.5], ["Pt", "8p", 0.157, 0.1675, 0], ["Pt", "8q", 0.1578, 0.3336, 0.5]], "relaxed_in": "r²SCAN", "starting_structure": "a guess, made by putting other elements into another crystal's structure, and relaxing or resizing it with learned potentials"}, "values": {"mean_charges_e": {"Fe": 0.95, "Co": 0.64, "Pt": -0.35}, "mean_basin_volumes_Å3": {"Fe": 9.3, "Co": 9.8, "Pt": 16.3}}, "ground_state": {"method": "r²SCAN", "program": "our DFT code", "energy_above_hull_meV_per_atom": 0, "magnetic_order": "ferromagnetic"}, "run_times": {"this_property": ["Our DFT code, r²SCAN single point with Bader charges (18 atoms, 768 k-points, spin-polarised): 5.7 min on 16 vCPUs (Intel Xeon)."]}}